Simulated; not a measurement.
{"formula": "Gd2Pd2O7", "space_group": "Fd-3m", "property": "Bader charges", "method": {"name": "r²SCAN, with Bader's analysis of the density", "program": "our DFT code", "known_error": "In our tests on over 100 crystals, our DFT code's and VASP's mean charges of an element differed by 0.01 e in the median, and by about 0.3 e at most, in perchlorates, where our DFT code's match a calculation with all the electrons."}, "notes": ["Sites are numbered by element in the order of the structure's list, and are given only where an element's atoms differ by 0.05 e or more.", "A Bader charge is not an oxidation state: in a salt it's usually smaller, and in an alloy it also counts how the atoms share the space.", "Our own script averages the atoms' charges, and gives any maximum of the density on a bond between two like atoms of a non-metal or metalloid to those atoms.", "The remaining notes are on the crystal's structure and ground state.", "The gap in r²SCAN is typically 20 to 30% too narrow, by our tests.", "r²SCAN can choose the wrong magnetic order, or give one to a crystal that really has none."], "structure": {"origin_choice": 2, "cell": {"a": 10.233}, "sites": [["Gd", "16c", 0, 0, 0], ["Pd", "16d", 0.5, 0.5, 0.5], ["O", "8a", 0.125, 0.125, 0.125], ["O", "48f", 0.4139, 0.125, 0.125]], "relaxed_in": "r²SCAN", "starting_structure": "a guess, made by putting other elements into another crystal's structure, and relaxing or resizing it with learned potentials"}, "values": {"mean_charges_e": {"Gd": 2.19, "Pd": 1.52, "O": -1.06}, "charges_of_unlike_sites_e": {"O1": -1.37, "O2": -1.01}, "mean_basin_volumes_Å3": {"Gd": 13.8, "Pd": 11.4, "O": 11.9}}, "ground_state": {"method": "r²SCAN", "program": "our DFT code", "energy_above_hull_meV_per_atom": 0, "magnetic_order": "antiferromagnetic"}, "run_times": {"this_property": ["Our DFT code, r²SCAN single point with Bader charges (22 atoms, 5×5×5 k-mesh, spin-polarised): 42 s on 16 vCPUs (Intel Xeon)."]}}